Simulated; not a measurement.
{"material": "Fm-3m PbSe(100) on P6₃/mmc MoTe₂(0001)", "family": "junctions of semiconductors and insulators", "design": {"substrate": "MoTe2", "film": "PbSe", "fit": 1}, "method": "One abrupt interface between two stoichiometric slabs in vacuum, at 0 K, with the film strained to the substrate. Indices are on the axes of each space group's standard setting. Each crystal was relaxed beforehand in r²SCAN+rVV10 in VASP. The learned potential PET-MAD ranked its faces and endings, and with D3 chose the arrangement, and but for magnetic metals and some other magnets set the film's thinning and inner displacements and each slab's far face, which DFT holds as they are. r²SCAN+rVV10 in our DFT code (PAW, 480 eV, dipole correction) relaxed up to 6 Å on each side of the interface, and the same atoms of each slab alone, for up to three pairs of endings. The values are those of the pair with the highest work of separation less the cost of its two cuts, which is the potential's less what the bare slabs gain in DFT. Band edges are those of the unstrained bulk crystals in HSE06, plus any spin–orbit shift, lined up by the atoms' potentials in each slab's middle, and followed to the interface along any field there. The spin–orbit shifts of PbSe are HSE06's own, on that build. They're how far the whole zone's edges move, against the mean potential, when the coupling is turned on. The spin–orbit shifts of MoTe₂ are from r²SCAN in VASP.", "check_against_measurements": {"summary": "The valence offsets were compared with published measurements on 103 pairs, whatever face was measured, and the conduction offsets on 40, many of them derived from measured gaps. They were 0.91 and 0.93 eV off (root mean square). Half of the valence offsets were within 0.38 eV, but 19 missed by over 1 eV, and the worst by 3.9 eV. Sorted afterwards, those with a face that is said to be made neutral by a partly filled plane, or with a warning of a field, did no better than predicting no change, and those with a gap of over 6 eV were about 1.2 eV off. The work and the dipole are unchecked. About a fifth of the library was added after this comparison: most of its magnets, ordered alloys and semimetals, every crystal of over 24 atoms, and those with Pr, Nd or a noble gas.", "properties": {"valence offset": {"bar": "missed, with a mean error in a change of 0.92 eV, against a bar of 0.35 and 1.76 for predicting no change", "least_change_taken_as_resolved": "0.95 eV"}, "conduction offset": {"bar": "missed, with a mean error in a change of 0.70 eV, against a bar of 0.35 and 1.42 for predicting no change", "least_change_taken_as_resolved": "0.95 eV"}}}, "known_limit": "Our DFT code often warns that a k-mesh, which is shifted off Γ, lacks the crystal's symmetry. For 107 bulk crystals with that warning, the HSE06 gaps were within 0.1 eV of VASP's. Its effect on the slabs is untested.", "warnings": ["Nothing tests how far the two crystals would react in time, or whether this interface could be grown. Other faces, endings or oxygen contents can give very different values."], "caution": "Some of these results are doubtful; see the notes after them.", "substrate": {"formula": "MoTe2", "space_group": "P6_3/mmc", "lattice_lengths_A": [3.546, 3.546, 14.239], "face": "(0001)", "cells_in_the_ending": 1, "outer_planes_before_relaxing": "Te, Mo at 1.8 Å", "on_the_relaxed_bare_face": "each element's outermost atom lies at a depth of 0.0 Å for Te and 1.8 Å for Mo", "hse06_gap_eV": 1.19, "r2scan_rvv10_gap_without_spin_orbit_coupling_eV": 0.9, "spin_orbit_coupling_included": true, "bare_ionisation_energy_eV": 5.14, "bare_electron_affinity_eV": 3.95}, "film": {"formula": "PbSe", "space_group": "Fm-3m", "lattice_lengths_A": [6.145, 6.145, 6.145], "face": "(100)", "cells_in_the_ending": 1, "outer_planes_before_relaxing": "PbSe, PbSe at 3.1 Å", "on_the_relaxed_bare_face": "each element's outermost atom lies at a depth of 0.0 Å for Se and 0.1 Å for Pb", "note": "The lattice lengths are the unstrained crystal's, and the bare levels the strained film's.", "hse06_gap_eV": 0.15, "r2scan_rvv10_gap_without_spin_orbit_coupling_eV": 0.57, "spin_orbit_coupling_included": true, "bare_ionisation_energy_eV": 4.43, "bare_electron_affinity_eV": 4.28}, "fit": "3 cells of PbSe(100) on 5 of MoTe₂(0001), with [001] along [1-100], in 54.4 Å² and 108 atoms; the film is strained by −0.1% and −3.8% in the plane and +0.7% along its normal", "values": {"valence_offset_eV": 0.63, "conduction_offset_eV": -0.41, "work_of_separation_J_per_m2": 0.41, "shortest_distance_across_A": 3.75, "interface_dipole_eV": -0.08, "alignment": "straddling (type I), with the lower conduction edge in PbSe and the higher valence edge in PbSe"}, "standard_errors": {}, "definitions": {"valence_offset_eV": "The film's valence edge less the substrate's.", "conduction_offset_eV": "The film's conduction edge less the substrate's.", "work_of_separation_J_per_m2": "The energy to part the interface into two relaxed slabs, with the film still strained.", "shortest_distance_across_A": "The shortest distance between an atom of the substrate and one of the film.", "interface_dipole_eV": "How far joining raises the film's levels against the substrate's, from where a common vacuum level puts them."}, "search": ["the learned potential PET-MAD, with D3's dispersion, relaxed 32 placings, and has a work of separation of 0.45 J/m² for this one", "MoTe₂ ends, before relaxing and in one cell of its face, in Te, Mo at 1.8 Å", "PbSe ends, before relaxing and in one cell of its face, in PbSe, PbSe at 3.1 Å"], "other_endings": [], "bonding": "shortest distance across 3.75 Å (Pb–Te, the film's atom first); contacts within 1.17 times their covalent radii and 0.7 Å of both atoms' shortest: none", "structure": {"cell_A": [[0.0, 6.142, 0.0], [-8.865, -3.071, 0.0], [0.0, 0.0, 64.0]], "symbols": "Te Mo Te Te Mo Te Te Mo Te Te Mo Te Te Mo Te Te Mo Te Te Mo Te Te Mo Te Te Mo Te Te Mo Te Te Mo Te Te Mo Te Te Mo Te Te Mo Te Te Mo Te Te Mo Te Te Mo Te Te Mo Te Te Mo Te Te Mo Te Pb Se Pb Se Pb Se Pb Se Pb Se Pb Se Pb Se Pb Se Pb Se Pb Se Pb Se Pb Se Pb Se Pb Se Pb Se Pb Se Pb Se Pb Se Pb Se Pb Se Pb Se Pb Se Pb Se Pb Se", "substrate_atoms": 60, "positions_from_the_learned_potential_A": [[-5.32, 1.02, 7.08], [-7.1, 2.05, 8.87], [-5.32, 1.02, 10.67], [-7.09, 2.05, 14.14], [-5.32, 1.02, 15.94], [-7.09, 2.05, 17.74], [-5.32, 1.02, 21.26], [-7.09, 2.05, 23.06], [-5.32, 1.02, 24.86], [-7.08, 2.05, 28.34], [-5.31, 1.02, 30.13], [-7.07, 2.04, 31.92], [-1.78, 1.02, 7.08], [-3.55, 2.05, 8.87], [-1.78, 1.02, 10.67], [-3.55, 2.05, 14.14], [-1.77, 1.02, 15.94], [-3.55, 2.05, 17.74], [-1.77, 1.02, 21.26], [-3.55, 2.05, 23.06], [-1.77, 1.02, 24.86], [-3.54, 2.04, 28.34], [-1.76, 1.03, 30.13], [-3.54, 2.04, 31.92], [-3.55, 4.09, 7.08], [-5.33, -1.02, 8.87], [-3.55, 4.09, 10.67], [-5.32, -1.02, 14.14], [-3.55, 4.09, 15.94], [-5.32, -1.02, 17.74], [-3.55, 4.09, 21.26], [-5.32, -1.02, 23.06], [-3.55, 4.09, 24.86], [-5.31, -1.03, 28.34], [-3.53, 4.09, 30.13], [-5.3, -1.04, 31.92], [-7.1, -2.05, 7.08], [-0.01, 2.05, 8.87], [-7.1, -2.05, 10.67], [0.0, 2.05, 14.14], [-7.09, -2.05, 15.94], [0.0, 2.05, 17.74], [-7.09, -2.05, 21.26], [0.0, 2.05, 23.06], [-7.09, -2.05, 24.86], [-8.85, -1.02, 28.34], [-7.08, -2.05, 30.13], [-8.85, -1.02, 31.92], [-0.0, 4.09, 7.08], [-1.78, 5.12, 8.87], [-0.01, 4.09, 10.67], [-1.77, 5.12, 14.14], [0.0, 4.09, 15.94], [-1.77, 5.12, 17.74], [0.0, 4.09, 21.26], [-1.77, 5.12, 23.06], [0.0, 4.09, 24.86], [-1.76, 5.12, 28.34], [-8.85, 1.03, 30.13], [-1.76, 5.12, 31.92], [-8.25, -2.52, 56.89], [-8.24, 0.54, 56.92], [-8.26, 0.54, 54.0], [-8.25, -2.53, 53.99], [-8.26, -2.52, 50.79], [-8.26, 0.55, 50.79], [-8.26, 0.55, 47.69], [-8.26, -2.52, 47.69], [-8.26, -2.52, 44.6], [-8.26, 0.55, 44.6], [-8.26, 0.55, 41.5], [-8.26, -2.52, 41.5], [-8.26, -2.53, 38.31], [-8.25, 0.53, 38.31], [-8.26, 0.57, 35.34], [-8.25, -2.55, 35.41], [-5.29, 0.55, 56.89], [-5.29, 3.61, 56.92], [-5.3, 3.61, 54.0], [-5.3, 0.54, 53.99], [-5.3, 0.55, 50.79], [-5.3, 3.62, 50.79], [-5.3, 3.62, 47.69], [-5.3, 0.55, 47.69], [-5.3, 0.55, 44.6], [-5.3, 3.62, 44.6], [-5.3, 3.62, 41.5], [-5.3, 0.55, 41.5], [-5.3, 0.56, 38.32], [-5.3, 3.62, 38.32], [-5.3, 3.64, 35.35], [-5.3, 0.57, 35.43], [-2.34, 3.62, 56.89], [-2.34, 0.54, 56.92], [-2.35, 0.54, 54.0], [-2.34, 3.61, 53.99], [-2.35, 3.62, 50.79], [-2.35, 0.55, 50.79], [-2.35, 0.55, 47.69], [-2.35, 3.62, 47.69], [-2.35, 3.62, 44.6], [-2.35, 0.55, 44.6], [-2.35, 0.55, 41.5], [-2.35, 3.62, 41.5], [-2.34, 3.61, 38.31], [-2.34, 0.53, 38.31], [-2.35, 0.57, 35.34], [-2.35, 3.59, 35.41]], "relaxed_positions_A": [[-5.32, 1.02, 7.08], [-7.1, 2.05, 8.87], [-5.32, 1.02, 10.67], [-7.09, 2.05, 14.14], [-5.32, 1.02, 15.94], [-7.09, 2.05, 17.74], [-5.32, 1.02, 21.26], [-7.09, 2.05, 23.06], [-5.32, 1.02, 24.86], [-7.08, 2.05, 28.34], [-5.31, 1.02, 30.14], [-7.08, 2.04, 31.94], [-1.78, 1.02, 7.08], [-3.55, 2.05, 8.87], [-1.78, 1.02, 10.67], [-3.55, 2.05, 14.14], [-1.77, 1.02, 15.94], [-3.55, 2.05, 17.74], [-1.77, 1.02, 21.26], [-3.55, 2.05, 23.06], [-1.77, 1.02, 24.86], [-3.54, 2.05, 28.34], [-1.77, 1.03, 30.13], [-3.54, 2.04, 31.94], [-3.55, 4.09, 7.08], [-5.33, -1.02, 8.87], [-3.55, 4.09, 10.67], [-5.32, -1.02, 14.14], [-3.55, 4.09, 15.94], [-5.32, -1.02, 17.74], [-3.55, 4.09, 21.26], [-5.32, -1.02, 23.06], [-3.55, 4.09, 24.86], [-5.31, -1.03, 28.35], [-3.53, 4.09, 30.14], [-5.31, -1.03, 31.93], [-7.1, -2.05, 7.08], [-0.01, 2.05, 8.87], [-7.1, -2.05, 10.67], [0.0, 2.05, 14.14], [-7.09, -2.05, 15.94], [0.0, 2.05, 17.74], [-7.09, -2.05, 21.26], [0.0, 2.05, 23.06], [-7.09, -2.05, 24.86], [-8.85, -1.02, 28.34], [-7.09, -2.05, 30.14], [-8.86, -1.01, 31.92], [-0.0, 4.09, 7.08], [-1.78, 5.12, 8.87], [-0.01, 4.09, 10.67], [-1.77, 5.12, 14.14], [0.0, 4.09, 15.94], [-1.77, 5.12, 17.74], [0.0, 4.09, 21.26], [-1.77, 5.12, 23.06], [0.0, 4.09, 24.86], [-1.77, 5.12, 28.34], [-8.85, 1.03, 30.13], [-1.76, 5.13, 31.93], [-8.25, -2.53, 56.86], [-8.24, 0.53, 56.89], [-8.25, 0.53, 53.97], [-8.25, -2.54, 53.96], [-8.25, -2.53, 50.76], [-8.25, 0.54, 50.76], [-8.25, 0.54, 47.67], [-8.25, -2.53, 47.67], [-8.25, -2.53, 44.57], [-8.25, 0.54, 44.57], [-8.25, 0.54, 41.48], [-8.25, -2.53, 41.48], [-8.25, -2.53, 38.32], [-8.25, 0.53, 38.29], [-8.25, 0.55, 35.36], [-8.25, -2.54, 35.38], [-5.29, 0.54, 56.86], [-5.29, 3.6, 56.89], [-5.3, 3.6, 53.97], [-5.3, 0.53, 53.96], [-5.3, 0.54, 50.76], [-5.3, 3.61, 50.76], [-5.3, 3.61, 47.67], [-5.3, 0.54, 47.67], [-5.3, 0.54, 44.57], [-5.3, 3.61, 44.57], [-5.3, 3.61, 41.48], [-5.3, 0.54, 41.48], [-5.3, 0.55, 38.32], [-5.3, 3.63, 38.31], [-5.3, 3.61, 35.37], [-5.3, 0.56, 35.39], [-2.34, 3.61, 56.86], [-2.33, 0.53, 56.89], [-2.34, 0.53, 53.97], [-2.34, 3.6, 53.96], [-2.34, 3.61, 50.76], [-2.34, 0.54, 50.76], [-2.34, 0.54, 47.67], [-2.34, 3.61, 47.67], [-2.34, 3.61, 44.57], [-2.34, 0.54, 44.57], [-2.34, 0.54, 41.48], [-2.34, 3.61, 41.48], [-2.35, 3.61, 38.31], [-2.34, 0.53, 38.29], [-2.35, 0.55, 35.36], [-2.35, 3.6, 35.38]], "largest_force_eV_per_A": 0.045}, "notes_on_the_results": {"warnings": ["Spin–orbit coupling may close or invert PbSe's gap, so its edges may be out by a few tenths of an eV.", "The comparison with measurements had no search of the whole zone, and took every spin–orbit shift from r²SCAN, so it doesn't test how the edges of PbSe are found here."]}, "run_times": ["structure search with the learned potential PET-MAD and D3 (108 atoms): 80 s on 16 vCPUs (AMD EPYC).", "r²SCAN+rVV10 potentials and edges of a bulk crystal in our DFT code, 2 runs (2 to 6 atoms): 4 s each on 16 vCPUs (AMD EPYC).", "HSE06 band edges of a bulk crystal in our DFT code, 2 runs (2 to 6 atoms): 6 to 31 s each on 16 vCPUs (AMD EPYC, Intel Xeon).", "r²SCAN+rVV10 relaxation of a slab in our DFT code, 3 runs (48 to 108 atoms): 72 to 279 s each on 16 vCPUs (AMD EPYC, Intel Xeon).", "r²SCAN+rVV10 single point of a slab in our DFT code, 3 runs (48 to 108 atoms): 39 to 307 s each on 16 vCPUs (AMD EPYC, Intel Xeon).", "HSE06 band edges of MoTe₂, at listed points and over the zone, in our DFT code (6 atoms): 16 s on 16 vCPUs (AMD EPYC).", "HSE06 band edges of PbSe, at listed points and over the zone, in our DFT code (2 atoms): 9 s on 16 vCPUs (Intel Xeon).", "HSE06 band edges of PbSe over the zone, without and with spin–orbit coupling, each started from r²SCAN, in our DFT code (2 atoms): 41 s on 16 vCPUs (Intel Xeon)."]}